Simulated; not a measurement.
{"property": "nucleation of a metal on a surface: a small cluster, flat against heaped", "metal": "Cu", "atoms": 2, "substrate": "Si(111), with one CH₃ on each top Si atom", "series": ["Cu clusters on Si(111), with one CH₃ on each top Si atom, by the number of atoms", "Clusters of 2 atoms on Si(111), with one CH₃ on each top Si atom, by the metal", "Clusters of 2 Cu atoms, by the substrate"], "slab": "The slab was cut from the bulk crystal, with 3 bilayers and an H-capped back. The lowest bilayer and its H are held. Its cell has 99 atoms. A cluster on top may be only metastable, and bindings can't be compared between metals here.", "method": "Plane-wave PAW DFT, with a dipole correction, a 2×2 k-mesh and 0.03 eV of Gaussian smearing, from which the energies are extrapolated to none. r²SCAN+rVV10 (cutoff 510 eV) chose the structures. PBEsol (510 eV) and rev-vdW-DF2 (510 eV) relaxed those again wherever they give a value, with no wider search. All are on r²SCAN+rVV10's lattice. HSE06+D3(BJ) (510 eV) gives single points on r²SCAN+rVV10's structures. In the DFT code each final energy had a search for lower electronic states with collinear spins, which doesn't try every magnetic order. There is no spin–orbit, zero-point or thermal term, and no vibrations were calculated. The free atom is in each method's lowest state, which needn't be the real atom's.", "search": "The learned potentials PET-MAD-S v1.6.0 and PET-OMat-S v1.0.0 (with D3) and a third one relaxed 422 random, grown and altered starts, some of them as deep as the lone adatom, and any that split or came within 4.3 Å of its periodic image was dropped. r²SCAN+rVV10 at 450 eV on a 1×1 k-mesh shifted off Γ began to relax 16 of their low structures, and went on with 9, of which 5 had the full settings. A potential also chose some of the relaxations' steps, but every structure here ends on DFT's own forces (at most 0.06 eV/Å, or 0.08 in the other relaxed methods).", "definitions": "A cluster is heaped if an atom sits on top of others, or stands over 1.2 Å above one and clearly further from the slab, so an upright one counts. Any other is called flat, and can be tilted, puckered or even three-dimensional. Either may be a saddle. One under which a bond of the slab has parted counts apart, as reacted. Reactions, alloying and defects weren't searched for. But for their difference, the energies are of the lower of flat and heaped, and a positive binding is a gain.", "known_errors": "This method missed our own marks against measurements. In r²SCAN+rVV10, dimers' binding on metals had a median error of 47% (0.09 eV; always guessing the measured median gives 34%), too strong in 6 of 14, with the right sign in 10 of 11 changes over 0.1 eV. Lone atoms' binding, nearly all on metals, had a median error of 26% (0.53 eV; always guessing the measured median gives 15%), too strong in 21 of 26, with the right sign in 48 of 62 changes over 0.1 eV. Whether the flat cluster of six is the lower gave the observed wetting in 50 of 59 pairs, and wrongly said 'wets' in 9 and 'does not wet' in 0, while guessing that metals alone are wetted gets 50. No nitride, silica or passivated face was among these. A search of twice the effort from another seed, on 25 random pairs of this sort, ended over 0.1 eV lower for 8 of 129 structures and as much higher for 1 (by at most 1.2 eV, or 11% of that one's binding against free atoms). It found 6 forms that the first hadn't, and missed 3. With a denser mesh (and a metal one layer thicker) or a wider sheet, the binding per atom of 12 clusters of four against free atoms moved by at most 0.09 eV (2%). Heaped less flat moved by at most 0.11 eV (10% of its mean size), but for one case whose new search missed the lowest heap, by 2.0 eV.", "doubts": ["Some of these results are doubtful; see the notes after them."], "note": "Its flat form's atoms differ in height by 1.4 Å, so that form isn't a level layer.", "energies_eV": {"energy per atom over the bulk metal": {"r²SCAN+rVV10": 1.85, "PBEsol": 1.44, "rev-vdW-DF2": 1.83}, "binding per atom, against free atoms": {"r²SCAN+rVV10": 2.29, "PBEsol": 2.64, "rev-vdW-DF2": 1.76, "HSE06+D3(BJ)": 1.86}}, "agreement_on_the_sign": {"binding per atom, against lone adatoms": "too close to tell, as a value is within 0.04 eV of zero"}, "reacted_over_the_lowest_intact_in_r²SCAN+rVV10_eV": 0.41, "structures_in_r²SCAN+rVV10": {"surface_cell_ang": [[11.53, 0.0], [-5.77, 9.99]], "flat": {"shape": "a line", "raised_atoms": 0, "distances_between_neighbours_ang": [2.61], "each_atom's_nearest_in_the_slab_ang": ["Si 2.37, Si 2.37, Si 2.37, Si 2.53, Si 2.54, Si 2.55", "Si 2.37, Si 2.38, Si 2.38, Si 2.56, Si 2.58, Si 2.58"], "heights_over_the_clean_slab's_highest_atom_but_H_ang": [-3.16, -4.54], "largest_move_of_a_slab_atom_but_H_ang": 0.11, "bader_charge_e": 0.01, "atoms'_Hirshfeld_moments_muB": [0.0, 0.0], "moment_of_the_cell_muB": 0.0, "work_function_eV": 2.95, "binding_within_the_cluster_lifted_off_and_frozen_eV": 1.77, "binding_of_that_frozen_cluster_to_the_slab_eV": 2.81, "distance_to_its_periodic_image_ang": 9.8, "atoms_from_its_middle_ang": ["Cu 0.96 -0.55 0.69", "Cu -0.96 0.55 -0.69"], "nearest_slab_atoms_ang": ["Si -2.95 1.71 -1.23", "Si 2.97 -1.72 1.15", "Si -1.05 -1.73 1.15", "Si 0.98 1.77 1.15", "Si 1.03 1.74 -1.23", "Si -0.99 -1.76 -1.23", "Si -0.97 0.56 1.90", "Si 0.97 -2.78 1.91", "Si 2.90 0.56 1.91", "Si 0.97 -0.56 -1.96", "Si -0.97 2.79 -1.98", "Si -2.90 -0.56 -1.98", "Si -2.91 1.68 1.13", "Si 2.91 -1.68 -1.20"]}, "heaped": {"shape": "a line", "raised_atoms": 1, "distances_between_neighbours_ang": [2.19], "each_atom's_nearest_in_the_slab_ang": ["H 3.57", "H 1.88, H 1.90, C 2.17"], "heights_over_the_clean_slab's_highest_atom_but_H_ang": [3.82, 1.85], "largest_move_of_a_slab_atom_but_H_ang": 0.06, "bader_charge_e": -0.01, "atoms'_Hirshfeld_moments_muB": [0.0, 0.0], "moment_of_the_cell_muB": 0.0, "highest_filled_and_lowest_empty_level_on_the_mesh_from_the_vacuum_eV": [-4.54, -3.31], "binding_within_the_cluster_lifted_off_and_frozen_eV": 2.26, "binding_of_that_frozen_cluster_to_the_slab_eV": 0.77, "distance_to_its_periodic_image_ang": 10.8, "atoms_from_its_middle_ang": ["Cu 0.13 -0.47 0.98", "Cu -0.13 0.47 -0.98"], "nearest_slab_atoms_ang": ["H -1.15 0.66 -2.56", "H 0.58 1.33 -2.52", "C -0.47 1.48 -2.88", "H 1.13 -0.98 -2.40", "H -0.85 2.43 -2.49", "H -1.35 -1.96 -2.42", "H 2.78 0.62 -2.44", "H -2.80 -0.96 -2.42"]}, "reacted": {"shape": "a line", "distances_between_neighbours_ang": [2.53], "each_atom's_nearest_in_the_slab_ang": ["Si 2.27, Si 2.32, Si 2.38, Si 2.40, Si 2.43, Si 2.48", "Si 2.42, Si 2.43, Si 2.47, Si 2.52, Si 2.52, Si 2.58"], "heights_over_the_clean_slab's_highest_atom_but_H_ang": [-2.0, -3.61], "slab_bonds_parted": {"Si–Si": 1}, "largest_move_of_a_slab_atom_but_H_ang": 1.15, "atoms'_Hirshfeld_moments_muB": [0.0, 0.0], "moment_of_the_cell_muB": 0.0, "highest_filled_and_lowest_empty_level_on_the_mesh_from_the_vacuum_eV": [-3.41, -2.87], "distance_to_its_periodic_image_ang": 10.0, "atoms_from_its_middle_ang": ["Cu 0.04 0.97 0.81", "Cu -0.04 -0.97 -0.81"], "nearest_slab_atoms_ang": ["Si -0.27 -1.09 1.70", "Si 2.00 0.10 -0.07", "Si -2.06 0.02 0.21", "Si 2.04 2.30 0.90", "Si -1.99 2.29 0.99", "Si -0.02 -3.12 0.34", "Si 0.02 3.37 0.15", "Si 0.03 -3.11 -2.13", "Si -1.93 0.12 -2.18", "Si 2.06 0.21 -2.36", "H 1.58 1.38 3.19", "H -1.08 2.30 3.33", "Si -1.91 -2.08 -3.01", "Si 0.03 1.22 -3.02", "C 2.07 2.29 2.82", "Si 1.97 -2.05 -3.02", "C -2.08 2.32 2.90"]}}, "states_in_HSE06+D3(BJ)": {"flat": {"moment_of_the_cell_muB": 0.5, "work_function_eV": 2.82}, "heaped": {"moment_of_the_cell_muB": 0.0, "highest_filled_and_lowest_empty_level_on_the_mesh_from_the_vacuum_eV": [-4.83, -3.16]}, "clean slab": {"band_edges_from_the_vacuum_on_a_3x3_mesh_through_Gamma_eV": [-4.23, -2.56]}}, "lone_adatom": {"binding_against_the_free_atom_eV": {"r²SCAN+rVV10": 2.26, "PBEsol": 2.62, "rev-vdW-DF2": 1.73, "HSE06+D3(BJ)": 1.81}, "in_r²SCAN+rVV10": {"each_atom's_nearest_in_the_slab_ang": ["Si 2.39, Si 2.39, Si 2.39, Si 2.49, Si 2.63, Si 2.63"], "heights_over_the_clean_slab's_highest_atom_but_H_ang": [-3.34], "largest_move_of_a_slab_atom_but_H_ang": 0.08, "bader_charge_e": 0.06, "atoms'_Hirshfeld_moments_muB": [0.0], "moment_of_the_cell_muB": 0.1, "work_function_eV": 2.85}}, "free_atom's_unpaired_electrons": {"r²SCAN+rVV10": 1.0, "PBEsol": 1.0, "rev-vdW-DF2": 1.0, "HSE06+D3(BJ)": 1.0}, "bulk_metal_cohesive_energy_eV": {"r²SCAN+rVV10": 4.14, "PBEsol": 4.08, "rev-vdW-DF2": 3.6}, "clean_slab_in_r²SCAN+rVV10": {"band_edges_from_the_vacuum_on_a_3x3_mesh_through_Gamma_eV": [-3.96, -2.72]}, "notes_on_the_results": {"doubts": ["The lone adatom lies 3.3 Å below the slab's highest atom but H, and so in the surface or a hollow of it.", "An atom of the flat cluster lies 4.5 Å below the slab's highest atom but H, and so in the surface or a hollow of it.", "The cluster that the energies use lies wholly beneath the slab's top layer, so they say nothing of how the metal binds to this surface or wets it.", "The flat cluster lies down in the surface or beneath it, and the heaped one higher, so heaped less flat compares two places, and isn't a preference of shape.", "With 2 Cu, a heaped structure that was about 1.1 eV lower on the rough settings didn't keep that form as it was relaxed further. So the heaped one that is left lies high, and the energies that would rest on it are left out."]}, "run_times": ["relaxations with a learned potential, and not DFT, 5 runs (100 to 101 atoms): 1 to 10 s each on one shared H100.", "search for a cluster's structures on the learned potential PET-MAD-S v1.6.0, 2 runs (100 to 101 atoms): 306 to 620 s each on 8 vCPUs (AMD EPYC).", "search for a cluster's structures on the learned potential PET-OMat-S v1.0.0, 2 runs (100 to 101 atoms): 254 to 821 s each on 8 vCPUs (AMD EPYC, Intel Xeon).", "r²SCAN+rVV10 points of a first look at a cluster (first steps chosen on PET-MAD-S v1.6.0, corrected to them), in the DFT code, 6 runs (100 to 101 atoms): 82 to 216 s each on 8 vCPUs (AMD EPYC, Intel Xeon).", "r²SCAN+rVV10 points of a first look at a cluster (first steps chosen on PET-OMat-S v1.0.0, corrected to them), in the DFT code, 11 runs (100 to 101 atoms): 69 to 264 s each on 8 vCPUs (AMD EPYC, Intel Xeon).", "r²SCAN+rVV10 points of a first look at a cluster, in the DFT code, 5 runs (100 to 101 atoms): 119 to 256 s each on 8 vCPUs (AMD EPYC, Intel Xeon).", "r²SCAN+rVV10 points that relax a cluster (first steps chosen on PET-OMat-S v1.0.0, corrected to them), in the DFT code, 6 runs (101 atoms): 62 to 154 s each on 8 vCPUs (AMD EPYC, Intel Xeon).", "r²SCAN+rVV10 points that relax a cluster, with the search for lower states (first steps chosen on PET-OMat-S v1.0.0, corrected to them), in the DFT code, 2 runs (101 atoms): 180 to 201 s each on 16 vCPUs (AMD EPYC).", "r²SCAN+rVV10 points that relax a cluster, with the search for lower states (first steps chosen on PET-MAD-S v1.6.0, corrected to them), in the DFT code, 4 runs (100 to 101 atoms): 208 to 649 s each on 16 vCPUs (AMD EPYC, Intel Xeon).", "search for a cluster's structures at the lone adatom's depth, on the learned potential PET-MAD-S v1.6.0, 2 runs (101 atoms): 135 to 136 s each on 16 vCPUs (AMD EPYC).", "search for a cluster's structures at the lone adatom's depth, on the learned potential PET-OMat-S v1.0.0, 2 runs (101 atoms): 127 to 200 s each on 16 vCPUs (AMD EPYC, Intel Xeon).", "r²SCAN+rVV10 points that relax a cluster (first steps chosen on PET-MAD-S v1.6.0, corrected to them), in the DFT code, 3 runs (100 to 101 atoms): 60 to 509 s each on 8 vCPUs (AMD EPYC, Intel Xeon).", "r²SCAN+rVV10 points of a first look at a cluster (first steps chosen on PET-OMat-S v1.0.0, corrected to them), in the DFT code, 2 runs (101 atoms): 27 to 46 s each on one H100.", "PBEsol points that relax a cluster, with the search for lower states (first steps chosen on PET-MAD-S v1.6.0, corrected to them), in the DFT code, 2 runs (100 to 101 atoms): 77 to 109 s each on 16 vCPUs (AMD EPYC).", "rev-vdW-DF2 points that relax a cluster, with the search for lower states (first steps chosen on PET-MAD-S v1.6.0, corrected to them), in the DFT code, 2 runs (100 to 101 atoms): 112 to 142 s each on 16 vCPUs (AMD EPYC).", "HSE06+D3(BJ) single point of a cluster on its slab, with the search for lower states, in the DFT code (101 atoms): 94 s on one H100.", "r²SCAN+rVV10 single points of a cluster lifted off its slab, with the search for lower states, in the DFT code, 2 runs (2 atoms): 41 to 62 s each on 8 vCPUs (AMD EPYC, Intel Xeon).", "PBEsol points that relax a cluster, with the search for lower states (first steps chosen on PET-OMat-S v1.0.0, corrected to them), in the DFT code (101 atoms): 135 s on 16 vCPUs (Intel Xeon).", "rev-vdW-DF2 points that relax a cluster, with the search for lower states (first steps chosen on PET-OMat-S v1.0.0, corrected to them), in the DFT code (101 atoms): 202 s on 16 vCPUs (Intel Xeon).", "HSE06+D3(BJ) single point of a cluster on its slab, with the search for lower states, in the DFT code, 2 runs (100 to 101 atoms): 34 to 57 s each on one H200.", "r²SCAN+rVV10 points that relax a cluster, with the search for lower states, in the DFT code (101 atoms): 40 s on one H100.", "r²SCAN+rVV10 relaxation of a clean slab (99 atoms): 93 s on 16 vCPUs (AMD EPYC).", "test of whether clusters break a slab's bonds, on the learned potential PET-MAD-S v1.6.0 (103 atoms): 163 s on 4 vCPUs (Intel Xeon).", "test of whether clusters break a slab's bonds, on the learned potential PET-OMat-S v1.0.0 (103 atoms): 173 s on 4 vCPUs (Intel Xeon).", "drawing of a cluster's random starts, 14 runs (100 to 105 atoms): 2 to 3 s each on 4 vCPUs (AMD EPYC).", "PBEsol relaxation of a clean slab, 2 runs (99 atoms): 16 to 75 s each on 16 vCPUs (AMD EPYC).", "rev-vdW-DF2 relaxation of a clean slab, 2 runs (99 atoms): 27 to 80 s each on 16 vCPUs (AMD EPYC).", "r²SCAN+rVV10 single point of a clean slab, with the search for lower states, in the DFT code (99 atoms): 90 s on 16 vCPUs (AMD EPYC).", "r²SCAN+rVV10 states of a free atom in the DFT code (1 atoms): 30 s on 8 vCPUs (AMD EPYC).", "r²SCAN+rVV10 relaxation of a bulk metal in the DFT code (1 atoms): 10 s on 8 vCPUs (AMD EPYC).", "r²SCAN+rVV10 single point of a clean slab, for its band edges, in the DFT code (99 atoms): 9 s on one H200.", "PBEsol single point of a clean slab, with the search for lower states, in the DFT code (99 atoms): 69 s on 16 vCPUs (AMD EPYC).", "PBEsol states of a free atom in the DFT code (1 atoms): 11 s on 8 vCPUs (AMD EPYC).", "PBEsol relaxation of a bulk metal in the DFT code (1 atoms): 8 s on 8 vCPUs (AMD EPYC).", "rev-vdW-DF2 single point of a clean slab, with the search for lower states, in the DFT code (99 atoms): 63 s on 16 vCPUs (AMD EPYC).", "rev-vdW-DF2 states of a free atom in the DFT code (1 atoms): 20 s on 8 vCPUs (AMD EPYC).", "rev-vdW-DF2 relaxation of a bulk metal in the DFT code (1 atoms): 8 s on 8 vCPUs (AMD EPYC).", "HSE06+D3(BJ) single point of a clean slab, with the search for lower states, in the DFT code (99 atoms): 29 s on one H100.", "HSE06+D3(BJ) states of a free atom in the DFT code (1 atoms): 29 s on 8 vCPUs (AMD EPYC).", "HSE06+D3(BJ) single point of a clean slab, for its band edges, in the DFT code (99 atoms): 12 s on one H200."]}